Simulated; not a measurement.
{"material": "I4/mcm Zr₂Ni(110) on Fd-3m Si(100)", "family": "metals on semiconductors and insulators", "design": {"substrate": "Si", "film": "Zr2Ni", "fit": 1}, "method": "One abrupt interface between two stoichiometric slabs in vacuum, at 0 K, with the film strained to the substrate. Indices are on the axes of each space group's standard setting. Each crystal was relaxed beforehand in r²SCAN+rVV10 in VASP. The learned potential PET-MAD ranked its faces and endings, and with D3 chose the arrangement, and but for magnetic metals and some other magnets set the film's thinning and inner displacements and each slab's far face, which DFT holds as they are. r²SCAN+rVV10 in our DFT code (PAW, 480 eV, dipole correction) relaxed up to 6 Å on each side of the interface, and the same atoms of each slab alone, for up to three pairs of endings. The values are those of the pair with the highest work of separation less the cost of its two cuts, which is the potential's less what the bare slabs gain in DFT. Band edges are those of the unstrained bulk crystals in HSE06, plus any spin–orbit shift from r²SCAN in VASP, lined up by the atoms' potentials in each slab's middle, and followed to the interface along any field there.", "check_against_measurements": {"summary": "The barriers were compared with published measurements on 249 pairs, whatever face was measured and with a pair's two barriers related by its measured gap, and were 0.45 eV off for electrons and 0.53 for holes (root mean square), with the largest misses on wide gaps. Their differences between two substrates under one metal beat predicting none, though for electrons only narrowly without the gaps of over 5 eV, but those between two metals on one substrate didn't: they were 0.44 eV off against 0.38, though 70% of those measured at 0.2 eV or more had the right sign. The works were compared with those of 62 pairs, mostly from liquid drops on ceramics or glass and then raised by 28% (the median by which the solid metals' calculated surface energies exceed their liquids' measured surface tensions), and were 0.76 J/m² too high on average, most of all on nitrides, SiC and diamond, and their differences were worse than predicting none (1.04 against 0.54 J/m²). The dipole is unchecked. Where two metals' barriers were calculated to differ by 0.65 eV or more, the measured difference was typically a third of that, so a ranking of metals is the calculation's, and may not hold in real contacts. The 25 electron barriers that were calculated at 0.6 eV or less, with 1.5 eV or more for holes, were 0.5 eV too low on average. About a fifth of the library was added after this comparison: most of its magnets, ordered alloys and semimetals, every crystal of over 24 atoms, and those with Pr, Nd or a noble gas. Eleven electron barriers with those metals, seven of them Cr's, were then 0.77 eV off, or 0.43 without Cr on BN, which was 2.2 eV too low. Three more were stopped unfinished.", "properties": {"electron barrier": {"bar": "missed, with an error in a change of substrate of 0.63 eV, against a bar of 0.40 and 1.31 for predicting no change", "least_change_taken_as_resolved": "0.65 eV"}, "hole barrier": {"bar": "missed, with an error in a change of substrate of 0.80 eV, against a bar of 0.40 and 1.71 for predicting no change", "least_change_taken_as_resolved": "0.8 eV"}}, "failed": {"a barrier's change between two metals on one substrate": "an error of 0.44 eV, against a bar of 0.40 and 0.38 for predicting no change", "work of separation": "an error in a change of 1.04 J/m², against a bar of 0.45 and 0.54 for predicting no change"}}, "known_limit": "Against measurements of liquid metals on crystals with a gap, this method's works of separation did worse than predicting no change. They are those of ideal, clean faces, and can be many times the measured ones, above all on diamond, SiC and nitrides. Our DFT code often warns that a k-mesh, which is shifted off Γ, lacks the crystal's symmetry. For 107 bulk crystals with that warning, the HSE06 gaps were within 0.1 eV of VASP's. Its effect on the slabs is untested.", "warnings": ["Nothing tests how far the two crystals would react in time, or whether this interface could be grown. Other faces, endings or oxygen contents can give very different values."], "caution": "Some of these results are doubtful; see the notes after them.", "substrate": {"formula": "Si", "space_group": "Fd-3m", "lattice_lengths_A": [5.431, 5.431, 5.431], "face": "(100)", "cells_in_the_ending": 1, "outer_planes_before_relaxing": "Si, Si at 1.4 Å, Si at 2.7 Å", "hse06_gap_eV": 1.12, "r2scan_rvv10_gap_without_spin_orbit_coupling_eV": 0.72, "spin_orbit_coupling_included": false, "bare_ionisation_energy_eV": 5.21, "bare_electron_affinity_eV": 4.09}, "film": {"formula": "Zr2Ni", "space_group": "I4/mcm", "lattice_lengths_A": [6.451, 6.451, 5.235], "face": "(110)", "cells_in_the_ending": 1, "outer_planes_before_relaxing": "Zr₂, Zr at 1.5 Å, Ni₂ at 2.3 Å", "on_the_relaxed_bare_face": "each element's outermost atom lies at a depth of 0.0 Å for Zr and 2.0 Å for Ni", "note": "The lattice lengths are the unstrained crystal's, and the bare levels the strained film's.", "bare_work_function_eV": 3.53}, "fit": "3 cells of Zr₂Ni(110) on 5 of Si(100), with [1-11] along [001], in 73.7 Å² and 149 atoms; the film is strained by +3.3% and −0.3% in the plane and −1.7% along its normal", "values": {"electron_barrier_eV": 0.39, "hole_barrier_eV": 0.73, "work_of_separation_J_per_m2": 4.06, "shortest_distance_across_A": 2.2, "interface_dipole_eV": -0.95}, "standard_errors": {}, "definitions": {"electron_barrier_eV": "The substrate's conduction edge less the Fermi level.", "hole_barrier_eV": "The Fermi level less the substrate's valence edge.", "work_of_separation_J_per_m2": "The energy to part the interface into two relaxed slabs, with the film still strained.", "shortest_distance_across_A": "The shortest distance between an atom of the substrate and one of the film.", "interface_dipole_eV": "How far joining raises the film's levels against the substrate's, from where a common vacuum level puts them."}, "search": ["the learned potential PET-MAD, with D3's dispersion, relaxed 32 placings of 2 pairs of endings, and has a work of separation of 3.90 J/m² for this one", "Si ends, before relaxing and in one cell of its face, in Si, Si at 1.4 Å, Si at 2.7 Å", "Zr₂Ni ends, before relaxing and in one cell of its face, in Zr₂, Zr at 1.5 Å, Ni₂ at 2.3 Å", "the far face of Si, away from the interface, is capped with hydrogen, which the count of atoms includes"], "other_endings": ["in the same DFT with Zr₂Ni ending in Zr, Ni₂ at 0.8 Å, Zr at 1.6 Å, which ranks 0.58 J/m² behind: electron barrier 0.36 eV, hole barrier 0.75 eV, dipole −0.83 eV and work of separation 3.49 J/m², with a bare work function of 3.62 eV for Zr₂Ni and Ni–Si nearest across (its joined cell's furthest atom, of Si, moved 0.97 Å)"], "bonding": "shortest distance across 2.20 Å (Ni–Si, the film's atom first); contacts within 1.17 times their covalent radii and 0.7 Å of both atoms' shortest: Ni–Si 2.7 per nm² at 2.20–2.39 Å, Zr–Si 42.0 per nm² at 2.52–3.18 Å", "structure": {"cell_A": [[3.84, 3.84, 0.0], [-11.521, 7.681, 0.0], [0.0, 0.0, 50.4]], "symbols": "Si Si Si Si Si Si Si Si Si Si Si Si Si Si Si Si Si H H Si Si Si Si Si Si Si Si Si Si Si Si Si Si Si Si Si H H Si Si Si Si Si Si Si Si Si Si Si Si Si Si Si Si Si H H Si Si Si Si Si Si Si Si Si Si Si Si Si Si Si Si Si H H Si Si Si Si Si Si Si Si Si Si Si Si Si Si Si Si Si H H Zr Ni Ni Zr Zr Zr Zr Ni Ni Zr Zr Zr Zr Ni Ni Zr Zr Zr Zr Ni Ni Zr Zr Zr Zr Ni Ni Zr Zr Zr Zr Ni Ni Zr Zr Zr Zr Ni Ni Zr Zr Zr Zr Ni Ni Zr Zr Zr Zr Ni Ni Zr Zr Zr", "substrate_atoms": 95, "positions_from_the_learned_potential_A": [[-5.76, 9.9, 8.5], [-7.68, 9.58, 9.8], [-7.68, 7.66, 11.15], [-5.76, 7.68, 12.51], [-5.76, 9.6, 13.86], [-7.68, 9.6, 15.22], [-7.68, 7.68, 16.58], [-5.76, 7.68, 17.94], [-5.76, 9.6, 19.29], [-7.68, 9.6, 20.65], [-7.68, 7.68, 22.01], [-5.76, 7.68, 23.37], [-5.76, 9.6, 24.72], [-7.66, 9.61, 26.14], [-7.62, 7.69, 27.51], [-5.67, 7.71, 28.87], [-5.82, 9.69, 30.28], [-9.61, 7.53, 8.28], [-5.76, 9.34, 7.13], [-1.92, 6.06, 8.5], [-3.84, 5.74, 9.8], [-3.84, 3.82, 11.15], [-1.92, 3.84, 12.51], [-1.92, 5.76, 13.86], [-3.84, 5.76, 15.22], [-3.84, 3.84, 16.58], [-1.92, 3.84, 17.94], [-1.92, 5.76, 19.29], [-3.84, 5.76, 20.65], [-3.84, 3.84, 22.01], [-1.92, 3.84, 23.37], [-1.92, 5.76, 24.72], [-3.85, 5.74, 26.11], [-3.86, 3.75, 27.4], [-1.97, 3.63, 28.76], [-2.71, 5.49, 30.03], [-1.93, 7.53, 8.28], [-1.92, 5.5, 7.13], [-5.76, 6.06, 8.5], [-7.68, 5.74, 9.8], [-3.84, 7.66, 11.15], [-5.76, 3.84, 12.51], [-5.76, 5.76, 13.86], [-7.68, 5.76, 15.22], [-3.84, 7.68, 16.58], [-1.92, 7.68, 17.94], [-5.76, 5.76, 19.29], [-7.68, 5.76, 20.65], [-3.84, 7.68, 22.01], [-5.76, 3.84, 23.37], [-5.76, 5.76, 24.72], [-7.67, 5.79, 26.1], [-3.81, 7.7, 27.45], [-1.89, 7.5, 28.81], [-5.03, 5.63, 30.02], [-5.77, 7.53, 8.28], [-5.76, 5.5, 7.13], [1.92, 2.22, 8.5], [-0.0, 1.9, 9.8], [-7.68, 11.5, 11.15], [-9.6, 7.68, 12.51], [-9.6, 9.6, 13.86], [0.0, 1.92, 15.22], [0.0, 0.0, 16.58], [-9.6, 7.68, 17.94], [-9.6, 9.6, 19.29], [0.0, 1.92, 20.65], [-11.52, 7.68, 22.01], [-9.6, 7.68, 23.37], [-9.6, 9.6, 24.72], [-0.0, 1.89, 26.05], [-11.37, 7.73, 27.5], [-9.44, 7.8, 29.0], [1.21, 2.93, 30.44], [1.91, 3.69, 8.28], [-9.6, 9.34, 7.13], [-1.92, 2.22, 8.5], [-0.0, 5.74, 9.8], [0.0, 3.82, 11.15], [1.92, 3.84, 12.51], [-1.92, 1.92, 13.86], [0.0, 5.76, 15.22], [-0.0, 3.84, 16.58], [1.92, 3.84, 17.94], [-1.92, 1.92, 19.29], [0.0, 5.76, 20.65], [0.0, 3.84, 22.01], [1.92, 3.84, 23.37], [-1.92, 1.92, 24.72], [-0.02, 5.74, 26.01], [-0.1, 3.83, 27.3], [1.88, 3.92, 28.47], [1.29, 5.44, 30.11], [-1.93, 3.69, 8.28], [-1.92, 1.66, 7.13], [-1.36, 4.72, 43.27], [-2.0, 7.28, 42.64], [-3.27, 2.8, 42.65], [-3.92, 5.35, 41.85], [-0.93, 6.17, 40.43], [-1.79, 3.26, 40.43], [-3.91, 5.36, 38.91], [-3.28, 2.8, 38.15], [-2.0, 7.28, 38.16], [-1.36, 4.72, 37.4], [-3.47, 6.81, 35.92], [-4.34, 3.9, 35.9], [-1.25, 4.83, 34.39], [-2.02, 7.35, 33.58], [-3.13, 3.03, 33.62], [-3.84, 5.51, 32.61], [-0.75, 6.59, 31.5], [-1.34, 3.53, 31.43], [-7.76, 11.12, 43.27], [-0.72, 2.16, 42.64], [-9.67, 9.2, 42.65], [1.2, 4.07, 41.85], [0.35, 1.05, 40.43], [-8.19, 9.66, 40.43], [1.21, 4.08, 38.91], [-9.68, 9.2, 38.15], [-0.72, 2.16, 38.16], [-7.76, 11.12, 37.4], [-2.14, 1.75, 35.88], [0.8, 2.7, 35.9], [-7.84, 11.05, 34.36], [-0.57, 2.2, 33.58], [-9.82, 9.11, 33.64], [1.36, 4.36, 32.78], [0.03, 0.51, 30.76], [-8.39, 9.28, 31.58], [-6.48, 6.0, 43.27], [-7.12, 8.56, 42.64], [-4.55, 7.92, 42.65], [-9.04, 6.63, 41.85], [-6.05, 7.45, 40.43], [-3.07, 8.38, 40.43], [-9.03, 6.64, 38.91], [-4.56, 7.92, 38.15], [-7.12, 8.56, 38.16], [-6.48, 6.0, 37.4], [-8.71, 8.07, 35.91], [-5.66, 8.97, 35.96], [-6.52, 5.89, 34.42], [-7.23, 8.43, 33.78], [-4.62, 7.83, 33.67], [-9.18, 6.45, 32.91], [-6.3, 7.33, 31.6], [-3.34, 8.31, 31.25]], "relaxed_positions_A": [[-5.76, 9.9, 8.5], [-7.68, 9.58, 9.8], [-7.68, 7.66, 11.15], [-5.76, 7.68, 12.51], [-5.76, 9.6, 13.86], [-7.68, 9.6, 15.22], [-7.68, 7.68, 16.58], [-5.76, 7.68, 17.94], [-5.76, 9.6, 19.29], [-7.68, 9.6, 20.65], [-7.68, 7.68, 22.01], [-5.76, 7.68, 23.37], [-5.76, 9.6, 24.72], [-7.68, 9.55, 26.0], [-7.68, 7.72, 27.42], [-5.72, 7.87, 28.97], [-5.56, 10.05, 30.25], [-9.61, 7.53, 8.28], [-5.76, 9.34, 7.13], [-1.92, 6.06, 8.5], [-3.84, 5.74, 9.8], [-3.84, 3.82, 11.15], [-1.92, 3.84, 12.51], [-1.92, 5.76, 13.86], [-3.84, 5.76, 15.22], [-3.84, 3.84, 16.58], [-1.92, 3.84, 17.94], [-1.92, 5.76, 19.29], [-3.84, 5.76, 20.65], [-3.84, 3.84, 22.01], [-1.92, 3.84, 23.37], [-1.92, 5.76, 24.72], [-3.84, 5.78, 26.12], [-3.9, 3.8, 27.43], [-2.05, 3.5, 28.83], [-2.39, 5.61, 30.02], [-1.93, 7.53, 8.28], [-1.92, 5.5, 7.13], [-5.76, 6.06, 8.5], [-7.68, 5.74, 9.8], [-3.84, 7.66, 11.15], [-5.76, 3.84, 12.51], [-5.76, 5.76, 13.86], [-7.68, 5.76, 15.22], [-3.84, 7.68, 16.58], [-1.92, 7.68, 17.94], [-5.76, 5.76, 19.29], [-7.68, 5.76, 20.65], [-3.84, 7.68, 22.01], [-5.76, 3.84, 23.37], [-5.76, 5.76, 24.72], [-7.67, 5.77, 26.1], [-3.84, 7.74, 27.52], [-1.89, 7.77, 28.92], [-4.67, 5.97, 30.14], [-5.77, 7.53, 8.28], [-5.76, 5.5, 7.13], [1.92, 2.22, 8.5], [-0.0, 1.9, 9.8], [-7.68, 11.5, 11.15], [-9.6, 7.68, 12.51], [-9.6, 9.6, 13.86], [0.0, 1.92, 15.22], [0.0, 0.0, 16.58], [-9.6, 7.68, 17.94], [-9.6, 9.6, 19.29], [0.0, 1.92, 20.65], [-11.52, 7.68, 22.01], [-9.6, 7.68, 23.37], [-9.6, 9.6, 24.72], [-0.02, 1.93, 26.05], [-11.77, 7.63, 27.25], [-9.84, 7.68, 28.45], [1.39, 2.17, 31.83], [1.91, 3.69, 8.28], [-9.6, 9.34, 7.13], [-1.92, 2.22, 8.5], [-0.0, 5.74, 9.8], [0.0, 3.82, 11.15], [1.92, 3.84, 12.51], [-1.92, 1.92, 13.86], [0.0, 5.76, 15.22], [0.0, 3.84, 16.58], [1.92, 3.84, 17.94], [-1.92, 1.92, 19.29], [0.0, 5.76, 20.65], [0.0, 3.84, 22.01], [1.92, 3.84, 23.37], [-1.92, 1.92, 24.72], [-0.01, 5.65, 26.15], [0.01, 3.68, 27.6], [2.0, 3.33, 28.91], [1.54, 5.31, 30.26], [-1.93, 3.69, 8.28], [-1.92, 1.66, 7.13], [-0.85, 5.33, 43.25], [-1.49, 7.89, 42.62], [-2.77, 3.41, 42.63], [-3.42, 5.96, 41.83], [-0.43, 6.79, 40.41], [-1.29, 3.88, 40.41], [-3.41, 5.97, 38.89], [-2.78, 3.41, 38.13], [-1.5, 7.89, 38.14], [-0.85, 5.33, 37.38], [-3.0, 7.39, 35.86], [-3.87, 4.49, 35.83], [-0.88, 5.35, 34.37], [-1.58, 7.89, 33.51], [-2.77, 3.51, 33.51], [-3.43, 5.95, 32.68], [-0.41, 6.95, 31.33], [-0.91, 3.73, 31.33], [-7.25, 11.73, 43.25], [-0.21, 2.77, 42.62], [-9.17, 9.81, 42.63], [1.7, 4.68, 41.83], [0.85, 1.67, 40.41], [-7.69, 10.28, 40.41], [1.71, 4.69, 38.89], [-9.18, 9.81, 38.13], [-0.22, 2.77, 38.14], [-7.25, 11.73, 37.38], [-1.7, 2.37, 35.9], [1.32, 3.3, 35.9], [-7.21, 11.89, 34.46], [-0.12, 2.79, 33.57], [-8.97, 10.0, 33.7], [1.64, 4.86, 32.99], [-0.04, 0.02, 31.12], [-8.21, 8.69, 30.08], [-5.97, 6.61, 43.25], [-6.62, 9.17, 42.62], [-4.05, 8.53, 42.63], [-8.54, 7.24, 41.83], [-5.55, 8.07, 40.41], [-2.57, 9.0, 40.41], [-8.53, 7.25, 38.89], [-4.06, 8.53, 38.13], [-6.62, 9.17, 38.14], [-5.97, 6.61, 37.38], [-8.13, 8.7, 35.93], [-5.15, 9.61, 35.89], [-6.1, 6.51, 34.45], [-6.71, 9.28, 33.73], [-4.16, 8.46, 33.68], [-8.7, 7.35, 32.84], [-5.84, 7.92, 31.76], [-3.03, 8.95, 31.4]], "largest_force_eV_per_A": 0.039}, "notes_on_the_results": {"warnings": ["The joined cell has rearranged, moving an atom of Si in Si by 1.8 Å and an atom of Zr in Zr₂Ni by 2.1 Å, and another search could end elsewhere.", "The crystals have begun to react or mix, and the values include that. These atoms have lost at least half of their shortest bonds to their own crystal, and are bonded to the other: 1 Si of Si (from Si to Ni)."]}, "run_times": ["structure search with the learned potential PET-MAD and D3 (149 atoms): 340 s on 16 vCPUs (AMD EPYC).", "r²SCAN+rVV10 potentials and edges of a bulk crystal in our DFT code (2 atoms): 5 s on 16 vCPUs (Intel Xeon).", "HSE06 band edges of a bulk crystal in our DFT code (2 atoms): 6 s on 16 vCPUs (Intel Xeon).", "r²SCAN+rVV10 relaxation of a slab in our DFT code, 5 runs (54 to 149 atoms): 79 to 1,485 s each on 16 vCPUs (AMD EPYC, Intel Xeon).", "r²SCAN+rVV10 single point of a slab in our DFT code, 2 runs (149 atoms): 137 to 272 s each on 60 vCPUs (AMD EPYC).", "r²SCAN+rVV10 single point of a slab in our DFT code, 3 runs (54 to 95 atoms): 82 to 204 s each on 16 vCPUs (AMD EPYC, Intel Xeon)."]}